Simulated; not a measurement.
{"material": "P6₃/mmc Ho(0001) on Cmm2 V₂MoO₈(010)", "family": "metals on semiconductors and insulators", "design": {"substrate": "V2MoO8", "film": "Ho", "fit": 1}, "method": "One abrupt interface between two stoichiometric slabs in vacuum, at 0 K, with the film strained to the substrate. The bulk runs that line the slabs up are on that build too, but HSE06's edges are from an earlier one, and keep the places that they have there against the middle of r²SCAN+rVV10's gap. Indices are on the axes of each space group's standard setting. Each crystal was relaxed beforehand in r²SCAN+rVV10 in VASP. The learned potential PET-MAD ranked its faces and endings, and with D3 chose the arrangement, and but for magnetic metals and some other magnets set the film's thinning and inner displacements and each slab's far face, which DFT holds as they are. On earlier builds of our DFT code (PAW, 480 eV, dipole correction), r²SCAN+rVV10 first relaxed up to 6 Å on each side of the interface, and the same atoms of each slab alone, for up to three pairs of endings. The values are those of the pair with the highest work of separation less the cost of its two cuts, which is the potential's less what the bare slabs gain in DFT. Band edges are those of the unstrained bulk crystals in HSE06, plus any spin–orbit shift, lined up by the atoms' potentials in each slab's middle, and followed to the interface along any field there. The spin–orbit shifts of V₂MoO₈ are from r²SCAN in VASP.", "check_against_measurements": {"summary": "The barriers were compared with published measurements on 249 pairs, whatever face was measured and with a pair's two barriers related by its measured gap, and were 0.45 eV off for electrons and 0.53 for holes (root mean square), with the largest misses on wide gaps. Their differences between two substrates under one metal beat predicting none, though for electrons only narrowly without the gaps of over 5 eV, but those between two metals on one substrate didn't: they were 0.44 eV off against 0.38, though 70% of those measured at 0.2 eV or more had the right sign. The works were compared with those of 62 pairs, mostly from liquid drops on ceramics or glass and then raised by 28% (the median by which the solid metals' calculated surface energies exceed their liquids' measured surface tensions), and were 0.76 J/m² too high on average, most of all on nitrides, SiC and diamond, and their differences were worse than predicting none (1.04 against 0.54 J/m²). The dipole is unchecked. Where two metals' barriers were calculated to differ by 0.65 eV or more, the measured difference was typically a third of that, so a ranking of metals is the calculation's, and may not hold in real contacts. The 25 electron barriers that were calculated at 0.6 eV or less, with 1.5 eV or more for holes, were 0.5 eV too low on average. About a fifth of the library was added after this comparison: most of its magnets, ordered alloys and semimetals, every crystal of over 24 atoms, and those with Pr, Nd or a noble gas. Eleven electron barriers with those metals, seven of them Cr's, were then 0.77 eV off, or 0.43 without Cr on BN, which was 2.2 eV too low. Three more were stopped unfinished.", "properties": {"electron barrier": {"bar": "missed, with an error in a change of substrate of 0.63 eV, against a bar of 0.40 and 1.31 for predicting no change", "least_change_taken_as_resolved": "0.65 eV"}, "hole barrier": {"bar": "missed, with an error in a change of substrate of 0.80 eV, against a bar of 0.40 and 1.71 for predicting no change", "least_change_taken_as_resolved": "0.8 eV"}}, "failed": {"a barrier's change between two metals on one substrate": "an error of 0.44 eV, against a bar of 0.40 and 0.38 for predicting no change", "work of separation": "an error in a change of 1.04 J/m², against a bar of 0.45 and 0.54 for predicting no change"}}, "known_limit": "Against measurements of liquid metals on crystals with a gap, this method's works of separation did worse than predicting no change. They are those of ideal, clean faces, and can be many times the measured ones, above all on diamond, SiC and nitrides. Our DFT code often warns that a k-mesh, which is shifted off Γ, lacks the crystal's symmetry. For 107 bulk crystals with that warning, the HSE06 gaps were within 0.1 eV of VASP's. Its effect on the slabs is untested.", "warnings": ["Nothing tests how far the two crystals would react in time, or whether this interface could be grown. Other faces, endings or oxygen contents can give very different values."], "caution": "Some of these results are doubtful; see the notes after them.", "substrate": {"formula": "V2MoO8", "space_group": "Cmm2", "lattice_lengths_A": [3.654, 19.198, 3.999], "face": "(010)", "cells_in_the_ending": 1, "outer_planes_before_relaxing": "O, VO at 0.4 Å, O at 2.1 Å", "on_the_relaxed_bare_face": "each element's outermost atom lies at a depth of 0.0 Å for O, 0.8 Å for V and 4.5 Å for Mo", "hse06_gap_eV": 1.95, "r2scan_rvv10_gap_without_spin_orbit_coupling_eV": 1.0, "spin_orbit_coupling_included": true, "bare_ionisation_energy_eV": 8.47, "bare_electron_affinity_eV": 6.52}, "film": {"formula": "Ho", "space_group": "P6_3/mmc", "lattice_lengths_A": [3.595, 3.595, 5.544], "face": "(0001)", "cells_in_the_ending": 1, "outer_planes_before_relaxing": "Ho, Ho at 2.8 Å", "note": "The lattice lengths are the unstrained crystal's, and the bare levels the strained film's.", "bare_work_function_eV": 3.38}, "fit": "4 cells of Ho(0001) on 3 of V₂MoO₈(010), with [11-20] along [100], in 43.8 Å² and 119 atoms; the film is strained by +1.7% and −3.6% in the plane and +0.9% along its normal", "values": {"electron_barrier_eV": -0.39, "hole_barrier_eV": 2.34, "work_of_separation_J_per_m2": 7.33, "shortest_distance_across_A": 2.17, "interface_dipole_eV": -2.75}, "standard_errors": {"electron_barrier_eV": 0.39, "hole_barrier_eV": 0.39, "interface_dipole_eV": 0.39}, "definitions": {"electron_barrier_eV": "The substrate's conduction edge less the Fermi level.", "hole_barrier_eV": "The Fermi level less the substrate's valence edge.", "work_of_separation_J_per_m2": "The energy to part the interface into two relaxed slabs, with the film still strained.", "shortest_distance_across_A": "The shortest distance between an atom of the substrate and one of the film.", "interface_dipole_eV": "How far joining raises the film's levels against the substrate's, from where a common vacuum level puts them.", "standard_errors": "Rough allowances for tied endings, a field in a slab, charge in r²SCAN's bands or a semimetal's gap on the k-mesh. They aren't statistical, and leave out the method's own error."}, "search": ["the learned potential PET-MAD, with D3's dispersion, relaxed 32 placings, and has a work of separation of 5.07 J/m² for this one", "V₂MoO₈ ends, before relaxing and in one cell of its face, in O, VO at 0.4 Å, O at 2.1 Å", "Ho ends, before relaxing and in one cell of its face, in Ho, Ho at 2.8 Å", "the potential has no spin, and was given Y in place of Ho"], "other_endings": [], "bonding": "shortest distance across 2.17 Å (Ho–O, the film's atom first); contacts within 1.17 times their covalent radii and 0.7 Å of both atoms' shortest: Ho–O 45.6 per nm² at 2.17–2.57 Å", "structure": {"cell_A": [[3.654, 0.0, 0.0], [0.0, 11.997, 0.0], [0.0, 0.0, 56.0]], "symbols": "O V O O Mo O O O O V O O V O O Mo O O O O V O O V O O Mo O O O O V O O V O O Mo O O O O V O O V O O Mo O O O O V O O V O O Mo O O O O V O O V O O Mo O O O O V O O V O O Mo O O O O V O O V O O Mo O O O O V O Ho Ho Ho Ho Ho Ho Ho Ho Ho Ho Ho Ho Ho Ho Ho Ho Ho Ho Ho Ho", "substrate_atoms": 99, "positions_from_the_learned_potential_A": [[1.7, 3.45, 7.6], [0.07, 3.78, 8.01], [3.59, 1.37, 7.77], [3.65, 3.6, 9.74], [3.52, 3.91, 11.61], [3.57, 1.61, 11.61], [1.77, 3.53, 11.62], [3.65, 3.6, 13.48], [0.0, 1.58, 15.2], [0.0, 3.97, 15.21], [1.83, 3.65, 15.61], [0.0, 3.65, 17.19], [1.83, 3.97, 17.59], [1.83, 1.58, 17.6], [1.83, 3.6, 19.33], [1.83, 3.9, 21.2], [1.83, 1.6, 21.2], [0.0, 3.53, 21.2], [1.83, 3.6, 23.08], [1.83, 1.58, 24.8], [1.83, 3.97, 24.81], [0.0, 3.65, 25.21], [1.83, 3.65, 26.79], [3.65, 3.97, 27.19], [0.0, 1.58, 27.2], [0.0, 3.6, 28.92], [0.0, 3.8, 30.74], [3.65, 1.54, 30.83], [1.83, 3.42, 30.99], [0.01, 3.56, 33.04], [3.65, 1.53, 35.21], [0.0, 3.39, 34.67], [1.81, 3.45, 35.74], [1.7, 7.45, 7.6], [0.07, 7.78, 8.01], [3.59, 5.37, 7.77], [3.65, 7.6, 9.74], [3.52, 7.91, 11.61], [3.57, 5.61, 11.61], [1.77, 7.53, 11.62], [3.65, 7.6, 13.48], [0.0, 5.58, 15.2], [0.0, 7.97, 15.21], [1.83, 7.65, 15.61], [0.0, 7.65, 17.19], [1.83, 7.97, 17.59], [1.83, 5.58, 17.6], [1.83, 7.6, 19.33], [1.83, 7.9, 21.2], [1.83, 5.6, 21.2], [0.0, 7.53, 21.2], [1.83, 7.6, 23.08], [1.83, 5.58, 24.8], [1.83, 7.97, 24.81], [0.0, 7.65, 25.21], [1.83, 7.65, 26.79], [3.65, 7.97, 27.19], [0.0, 5.58, 27.2], [0.0, 7.6, 28.92], [3.65, 7.77, 30.74], [3.65, 5.51, 30.88], [1.83, 7.39, 30.9], [3.64, 7.52, 32.85], [3.63, 5.15, 35.45], [3.64, 8.35, 34.28], [1.81, 8.33, 34.8], [1.7, 11.45, 7.6], [0.07, 11.78, 8.01], [3.59, 9.36, 7.77], [3.65, 11.6, 9.74], [3.52, 11.91, 11.61], [3.57, 9.61, 11.61], [1.77, 11.53, 11.62], [3.65, 11.6, 13.48], [0.0, 9.58, 15.2], [0.0, 11.97, 15.21], [1.83, 11.65, 15.61], [0.0, 11.65, 17.19], [1.83, 11.97, 17.59], [1.83, 9.58, 17.6], [1.83, 11.6, 19.33], [1.83, 11.9, 21.2], [1.83, 9.6, 21.2], [0.0, 11.53, 21.2], [1.83, 11.6, 23.08], [1.83, 9.58, 24.8], [1.83, 11.97, 24.81], [0.0, 11.65, 25.21], [1.83, 11.65, 26.79], [3.65, 11.97, 27.19], [0.0, 9.58, 27.2], [0.0, 11.6, 28.92], [3.65, 11.83, 30.73], [3.65, 9.47, 30.91], [1.83, 11.44, 30.93], [3.65, 11.7, 32.91], [3.63, 10.02, 35.33], [3.64, 11.75, 34.53], [1.81, 11.69, 35.18], [2.61, 0.71, 48.4], [0.79, 11.79, 45.62], [2.61, 0.74, 42.72], [0.54, 11.78, 39.62], [1.84, 1.41, 36.57], [0.78, 9.71, 48.4], [2.61, 8.79, 45.62], [0.79, 9.74, 42.72], [2.74, 8.79, 39.74], [1.79, 9.86, 36.52], [2.61, 6.71, 48.4], [0.79, 5.79, 45.62], [2.61, 6.74, 42.72], [1.08, 5.89, 39.85], [1.79, 6.29, 35.64], [0.78, 3.71, 48.4], [2.61, 2.8, 45.62], [0.79, 3.74, 42.72], [2.35, 2.71, 40.05], [3.6, 4.17, 37.49]], "relaxed_positions_A": [[1.7, 3.45, 7.6], [0.07, 3.78, 8.01], [3.59, 1.37, 7.77], [3.65, 3.6, 9.74], [3.52, 3.91, 11.61], [3.57, 1.61, 11.61], [1.77, 3.53, 11.62], [3.65, 3.6, 13.48], [0.0, 1.58, 15.2], [0.0, 3.97, 15.21], [1.83, 3.65, 15.61], [0.0, 3.65, 17.19], [1.83, 3.97, 17.59], [1.83, 1.58, 17.6], [1.83, 3.6, 19.33], [1.83, 3.9, 21.2], [1.83, 1.6, 21.2], [0.0, 3.53, 21.2], [1.83, 3.6, 23.08], [1.83, 1.58, 24.8], [1.83, 3.97, 24.81], [0.0, 3.65, 25.21], [1.83, 3.65, 26.79], [3.65, 3.97, 27.19], [0.0, 1.58, 27.2], [0.0, 3.6, 28.92], [-0.0, 3.37, 30.73], [3.65, 1.63, 30.84], [1.83, 3.83, 30.93], [0.0, 3.96, 32.93], [3.67, 1.51, 35.05], [0.03, 3.48, 34.62], [1.85, 3.48, 35.16], [1.7, 7.45, 7.6], [0.07, 7.78, 8.01], [3.59, 5.37, 7.77], [3.65, 7.6, 9.74], [3.52, 7.91, 11.61], [3.57, 5.61, 11.61], [1.77, 7.53, 11.62], [3.65, 7.6, 13.48], [0.0, 5.58, 15.2], [0.0, 7.97, 15.21], [1.83, 7.65, 15.61], [0.0, 7.65, 17.19], [1.83, 7.97, 17.59], [1.83, 5.58, 17.6], [1.83, 7.6, 19.33], [1.83, 7.9, 21.2], [1.83, 5.6, 21.2], [0.0, 7.53, 21.2], [1.83, 7.6, 23.08], [1.83, 5.58, 24.8], [1.83, 7.97, 24.81], [0.0, 7.65, 25.21], [1.83, 7.65, 26.79], [3.65, 7.97, 27.19], [0.0, 5.58, 27.2], [0.0, 7.6, 28.92], [3.65, 7.79, 30.7], [3.65, 5.71, 31.0], [1.82, 7.64, 31.29], [3.65, 7.09, 33.16], [3.71, 5.45, 35.24], [3.68, 7.48, 34.82], [1.85, 7.48, 35.4], [1.7, 11.45, 7.6], [0.07, 11.78, 8.01], [3.59, 9.36, 7.77], [3.65, 11.6, 9.74], [3.52, 11.91, 11.61], [3.57, 9.61, 11.61], [1.77, 11.53, 11.62], [3.65, 11.6, 13.48], [0.0, 9.58, 15.2], [0.0, 11.97, 15.21], [1.83, 11.65, 15.61], [0.0, 11.65, 17.19], [1.83, 11.97, 17.59], [1.83, 9.58, 17.6], [1.83, 11.6, 19.33], [1.83, 11.9, 21.2], [1.83, 9.6, 21.2], [0.0, 11.53, 21.2], [1.83, 11.6, 23.08], [1.83, 9.58, 24.8], [1.83, 11.97, 24.81], [0.0, 11.65, 25.21], [1.83, 11.65, 26.79], [3.65, 11.97, 27.19], [0.0, 9.58, 27.2], [0.0, 11.6, 28.92], [3.65, 11.52, 30.78], [3.65, 9.62, 30.77], [1.83, 11.62, 31.13], [3.66, 11.48, 32.94], [3.66, 9.48, 35.17], [3.67, 11.48, 34.56], [1.83, 11.49, 35.22], [2.95, 0.71, 48.0], [1.12, 11.79, 45.23], [2.95, 0.74, 42.33], [1.04, 11.81, 39.46], [1.84, 1.49, 36.26], [1.12, 9.71, 48.0], [2.95, 8.79, 45.23], [1.12, 9.73, 42.33], [3.01, 8.82, 39.6], [1.82, 9.55, 36.37], [2.95, 6.71, 48.0], [1.12, 5.79, 45.23], [2.95, 6.74, 42.33], [1.04, 5.83, 39.69], [1.82, 5.62, 32.28], [1.12, 3.71, 48.0], [2.95, 2.79, 45.23], [1.12, 3.74, 42.33], [3.05, 2.86, 39.44], [1.9, 5.41, 36.42]], "largest_force_eV_per_A": 0.046}, "notes_on_the_results": {"warnings": ["Alone, the slab of V₂MoO₈ has states deep in its gap, as a face that isn't fully reconstructed does. Its bare levels, the dipole and the work may therefore be far from a real surface's, and so may the line-up where the crystals hardly bond.", "The Fermi level has reached r²SCAN's own conduction band, whose carriers hold it back, so the barriers are less sure. The edges are read just behind the relaxed atoms.", "A negative barrier's size isn't reliable, since the edges were corrected after the charge had settled, and the k-mesh misses the band's extremum. It means that there is little or no barrier, and that the other is about the gap.", "The joined cell has rearranged, moving an atom of Ho in Ho by 4.7 Å, and another search could end elsewhere.", "The crystals have begun to react or mix, and the values include that. These atoms have lost at least half of their shortest bonds to their own crystal, and are bonded to the other: 1 O of V₂MoO₈ (from Mo to Ho) and 1 Ho of Ho (from Ho to O).", "Alone, the slab of V₂MoO₈ has rearranged, moving an atom of O by 2.3 Å. Its bare levels are that slab's, and the work is measured against it.", "In the joined cell, through much of the slab of Ho, some distances between neighbours have changed by about 0.6 Å beyond any strain, so it may no longer have the structure that is named.", "The 4f electrons of Ho are held in the core, as for a trivalent atom. The earlier builds, which ran the first relaxations and any first HSE06 run, had pslibrary's PAW files with an added f projector that was set by agreement with VASP."]}, "run_times": ["structure search with the learned potential PET-MAD and D3 (119 atoms): 392 s on 16 vCPUs (AMD EPYC).", "r²SCAN+rVV10 potentials and edges of a bulk crystal in our DFT code (11 atoms): 14 s on 16 vCPUs (Intel Xeon).", "HSE06 band edges of a bulk crystal in our DFT code (11 atoms): 19 s on 16 vCPUs (Intel Xeon).", "r²SCAN+rVV10 relaxation of a slab in our DFT code, 4 runs (20 to 119 atoms): 45 to 1,453 s each on 16 vCPUs (AMD EPYC, Intel Xeon).", "r²SCAN+rVV10 single point of a slab in our DFT code (119 atoms): 229 s on 60 vCPUs (AMD EPYC).", "r²SCAN+rVV10 single point of a slab in our DFT code, 2 runs (20 to 99 atoms): 42 to 354 s each on 16 vCPUs (Intel Xeon).", "r²SCAN+rVV10 single point of a slab in our DFT code (119 atoms): 305 s on 32 vCPUs (Intel Xeon).", "r²SCAN+rVV10 single point of a slab in our DFT code (99 atoms): 168 s on 16 vCPUs (AMD EPYC).", "r²SCAN+rVV10 single point of a slab in our DFT code (20 atoms): 77 s on 8 vCPUs (AMD EPYC).", "potentials and band edges of a bulk crystal in our DFT code, in r²SCAN+rVV10 (11 atoms): 7 s on 16 vCPUs (Intel Xeon).", "HSE06 band edges of V₂MoO₈, at listed points and over the zone, in our DFT code (11 atoms): 15 s on 16 vCPUs (AMD EPYC)."]}